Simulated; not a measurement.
{"formula": "SrB3O4(OH)3", "space_group": "P2_1/c", "property": "orbital make-up of the electronic states", "method": {"name": "r²SCAN, with Löwdin's projections of the states", "program": "our DFT code", "known_error": "In our tests on 61 crystals, our DFT code and VASP agreed within 0.05 eV on a centre and 1 point on a share nine times in ten, but another choice of orbitals often changes a share by 10 to 60% of itself, and typically moves a centre by 0.1 eV, or by 0.3 for an early metal's d and 0.7 for a metal's p."}, "notes": ["Our DFT code projects the states on free atoms' orbitals, made orthogonal by Löwdin's method, and our own script averages over energy, so counts and shares are approximate.", "A shell's centre is the mean energy of the middle 80% of its filled states, over all its element's atoms, and its marks are the means around their 10% and 90% points. Its count includes its share of the bonds, so a formally empty shell has one too.", "What a shell has below the lowest energy that is counted, as in the 2s bands of N, O and F, is left out, so its count can be short.", "Energies are from the valence-band top, and states are counted down to −12 eV. A shell may have gaps between its marks, so its centre is a mean and needn't be a level. Weight in a distant band can pull a mark far out, and the centre too.", "The shares of the highest filled and the lowest empty state are means over any states that are degenerate with them. Those within 0.3 eV can differ, since a flatter band nearby can outweigh that state.", "The empty d shell of Sr is projected on for the shares, and not for the counts.", "The d shell of Sr is wide enough to take in part of the neighbours' states, so its weight in the filled states can be too high.", "The remaining notes are on the crystal's structure and ground state.", "The gap in r²SCAN is typically 20 to 30% too narrow, by our tests."], "caution": "Some of these results are doubtful; see the notes after them.", "structure": {"cell": {"a": 7.399, "b": 8.224, "c": 8.693, "beta": 98.4}, "sites": [["Sr", "4e", 0.0718, 0.2128, 0.3892], ["H", "4e", 0.153, 0.6193, 0.4245], ["H", "4e", 0.3231, 0.5513, 0.1042], ["H", "4e", 0.36, 0.0442, 0.9434], ["B", "4e", 0.2321, 0.6489, 0.885], ["B", "4e", 0.3202, 0.0341, 0.1718], ["B", "4e", 0.4806, 0.1923, 0.7144], ["O", "4e", 0.0933, 0.7207, 0.3807], ["O", "4e", 0.181, 0.5489, 0.7463], ["O", "4e", 0.214, 0.5476, 0.0282], ["O", "4e", 0.2565, 0.0452, 0.0031], ["O", "4e", 0.3425, 0.2032, 0.2374], ["O", "4e", 0.4109, 0.7215, 0.8957], ["O", "4e", 0.4969, 0.5526, 0.6977]], "relaxed_in": "r²SCAN", "starting_structure": "a guess, made by putting other elements into another crystal's structure, and relaxing or resizing it with learned potentials"}, "values": {"filled_shells": {"H 1s": {"electrons_per_atom": 0.4, "centre_eV": -5.96, "lower_mark_eV": -7.9, "upper_mark_eV": -3.4}, "B 2p": {"electrons_per_atom": 1.1, "centre_eV": -4.92, "lower_mark_eV": -7.1, "upper_mark_eV": -2.3}, "O 2p": {"electrons_per_atom": 5.0, "centre_eV": -2.78, "lower_mark_eV": -6.9, "upper_mark_eV": -0.3}}, "shares_within_0.3_eV_of_the_valence_band_top_percent": {"O 2p": 97, "Sr 4d": 1, "the rest": 1}, "shares_within_0.3_eV_of_the_conduction_band_bottom_percent": {"H 1s": 16, "Sr 4d": 6, "O 2p": 4, "B 2p": 3, "the rest": 71}, "shares_of_the_highest_filled_state_percent": {"O 2p": 98, "the rest": 2}, "shares_of_the_lowest_empty_state_percent": {"H 1s": 15, "Sr 4d": 5, "B 2p": 2, "O 2p": 2, "the rest": 76}}, "ground_state": {"method": "r²SCAN", "program": "our DFT code", "energy_above_hull_meV_per_atom": 0, "magnetic_order": "none"}, "notes_on_the_results": {"notes": ["The rest of the states lies in shells that aren't named, such as most elements' outer s, or in no orbital, as between the atoms. At the conduction-band bottom it is so large that the named shells are a poor description. Most metals' empty p shells aren't projected on, so their neighbours' counts and shares take in part of that weight."]}, "run_times": {"this_property": ["Our DFT code, r²SCAN single point with density of states, 2 runs (56 atoms, 36 k-points, 392-point k-mesh for the density of states): 3.1 min each on 16 vCPUs (Intel Xeon).", "Of these, the runs added for the analysis of the shells (methods run: r²SCAN) used 50 vCPU-minutes.", "Of these, the runs added for the analysis of the band edges (methods run: r²SCAN) used 50 vCPU-minutes.", "A calculation may also rest on runs that weren't added for it."]}}